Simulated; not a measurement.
{"title": "Ordered monolayers of R–COOH (R = octadecyl) on bare W(110)", "method": "Plane-wave PAW DFT in VASP 6.6.1, at 0 K with no vibrations. rev-vdW-DF2 relaxed the structures, and r²SCAN+rVV10, optB88-vdW and BEEF-vdW are single points on those. The three vdW-DFs use VASP's recommended PAW datasets at 500 eV, and r²SCAN+rVV10 harder ones at 600 eV. The single points have real-space projectors, a dipole correction and on a metal a finer mesh of k-points than the relaxations. Smearing is Gaussian, of 0.15 eV on a metal and otherwise 0.03, and energies are extrapolated to none. At each density, rigid molecules with extended chains were packed from random starts, the learned potential PET-MAD-S with D3 relaxed and varied the best of those, and DFT relaxed the lowest few. The free molecule is the lowest of up to four conformers, with its chain extended. A second search on the potential began from the lowest arrangements of the heads and their protons that it had found with ethyl tails.", "known_errors": "This kind of calculation missed our marks against measured monolayers, each of which was compared at its measured density, or else at the one with the lowest energy per molecule. For 33 layers the change of work function was off by 0.5 to 0.6 eV (69 to 87%, by the functional), mostly too negative, which is about as poor as guessing one value. Only 8 of those were measured from a clean face, and there rev-vdW-DF2 was off by 0.4 eV (56%). The tilts of 22 were off by 23° (109%), mostly too large. The thicknesses of 13 were off by 18%, and the densities of 18 by 19%, both mostly too small. The energies are unchecked. A second, harder search of 55 random layers found a packing over 0.1 eV lower for 3 of them, by up to 0.3 eV (16%). It moved their changes of work function, which depend strongly on the packing, by about 0.14 eV (12%) on average, and by up to 1.6 eV. Finer k-points moved 16 layers' energies by at most 0.02 eV (0.3% on average). The layer is a perfect crystal with at most three molecules in its cell, on a flat face. So small a cell can space the heads unevenly, which overstates a layer's crowding. A real layer has disordered chains, domains and pinholes, and may rebuild the face, as thiolates do on Cu, Ag and Au by binding adatoms. The search started from the stated form of the head, with acidic protons free to move, so another form may be lower. No barrier to forming the layer, or to its falling apart, was calculated. The energies leave out the entropy that a gas loses on binding, and any solvent, so they don't by themselves say which density forms. ", "face": {"name": "bare W(110)", "made": "The slab was cut from the bulk crystal, with 4 atomic layers. The lowest 2 are held at the bulk's places. It keeps the lattice constants of r²SCAN+rVV10, and was relaxed again in each layer's own cell."}, "molecule": {"formula": "C₁₉H₃₈O₂", "smiles": "OC(=O)CCCCCCCCCCCCCCCCCC", "R": "octadecyl"}, "equation": "R–COOH → RCOO* + ½ H₂", "notation": "* marks what is on the face, and a negative energy is downhill from the clean face and the gas. A tilt is from the face's normal, and the thickness runs from the clean face's highest atom to each molecule's highest, both other than H, and is averaged over the cell's molecules. The change of work function is that of the vacuum level over the face, against that under the slab.", "layers": [{"molecules_per_nm²": 4.72, "area_per_molecule_Å²": 21.2, "molecules_in_the_cell": 1, "k_points": "9×10", "energy_of_the_equation_per_molecule_eV": {"rev-vdW-DF2": -3.67, "r²SCAN+rVV10": -3.84, "optB88-vdW": -4.3}, "energy_per_area_in_rev-vdW-DF2_eV_per_nm²": -17.3, "change_of_work_function_eV": {"rev-vdW-DF2": -1.18, "r²SCAN+rVV10": -1.29, "optB88-vdW": -1.09}, "work_function_of_the_clean_slab_eV": {"rev-vdW-DF2": 5.07, "r²SCAN+rVV10": 5.02, "optB88-vdW": 5.07, "BEEF-vdW": 5.07}, "tilt_of_each_tail_degrees": [35], "thickness_Å": 20.8, "gauche_bonds_within_the_cell's_tails": 0, "each_molecule's_bonds_to_the_face_Å": ["O–W 2.14, O–W 2.17, O–W 2.20, O–W 2.21, C–W 2.31, C–W 2.62"], "packings_relaxed_with_the_potential": 227, "DFT's_other_packings_above_it_eV_per_molecule": [0.03, 0.06, 0.28], "notes_on_the_results": {"doubts": ["A carboxylate has bent over, and binds through its carbon too, with two single C–O bonds. Its dipole is unlike the upright form's."]}}, {"molecules_per_nm²": 4.04, "area_per_molecule_Å²": 24.7, "molecules_in_the_cell": 2, "k_points": "6×7", "energy_of_the_equation_per_molecule_eV": {"rev-vdW-DF2": -3.58, "r²SCAN+rVV10": -3.75, "optB88-vdW": -4.29, "BEEF-vdW": -2.8}, "energy_per_area_in_rev-vdW-DF2_eV_per_nm²": -14.5, "change_of_work_function_eV": {"rev-vdW-DF2": -2.0, "r²SCAN+rVV10": -2.18, "optB88-vdW": -1.96, "BEEF-vdW": -1.92}, "work_function_of_the_clean_slab_eV": {"rev-vdW-DF2": 5.06, "r²SCAN+rVV10": 5.01, "optB88-vdW": 5.06, "BEEF-vdW": 5.05}, "tilt_of_each_tail_degrees": [47, 48], "thickness_Å": 18.5, "gauche_bonds_within_the_cell's_tails": 0, "each_molecule's_bonds_to_the_face_Å": ["O–W 2.10, O–W 2.14", "O–W 2.06, O–W 2.11"], "packings_relaxed_with_the_potential": 234, "DFT's_other_packings_above_it_eV_per_molecule": [0.01, 0.07, 0.13]}, {"molecules_per_nm²": 3.54, "area_per_molecule_Å²": 28.3, "molecules_in_the_cell": 1, "k_points": "8×8", "energy_of_the_equation_per_molecule_eV": {"rev-vdW-DF2": -3.8, "r²SCAN+rVV10": -3.93, "optB88-vdW": -4.42, "BEEF-vdW": -2.87}, "energy_per_area_in_rev-vdW-DF2_eV_per_nm²": -13.5, "change_of_work_function_eV": {"rev-vdW-DF2": -1.1, "r²SCAN+rVV10": -1.23, "optB88-vdW": -1.04, "BEEF-vdW": -0.99}, "work_function_of_the_clean_slab_eV": {"rev-vdW-DF2": 5.07, "r²SCAN+rVV10": 5.02, "optB88-vdW": 5.06, "BEEF-vdW": 5.06}, "tilt_of_each_tail_degrees": [53], "thickness_Å": 15.9, "gauche_bonds_within_the_cell's_tails": 0, "each_molecule's_bonds_to_the_face_Å": ["O–W 2.16, O–W 2.16, O–W 2.20, O–W 2.23, C–W 2.25, C–W 2.66"], "packings_relaxed_with_the_potential": 238, "notes_on_the_results": {"doubts": ["A carboxylate has bent over, and binds through its carbon too, with two single C–O bonds. Its dipole is unlike the upright form's."]}}], "between_the_densities": {"one_density_is_within_0.05_eV_of_the_lowest_in_every_method": true, "energy_of_each_added_molecule_eV": {"from 3.54 to 4.04 per nm²": {"rev-vdW-DF2": -2.0, "r²SCAN+rVV10": -2.5, "optB88-vdW": -3.3, "BEEF-vdW": -2.3}, "from 4.04 to 4.72 per nm²": {"rev-vdW-DF2": -4.2, "r²SCAN+rVV10": -4.4, "optB88-vdW": -4.4}}, "note": "An added molecule's energy is a small difference between two layers, which magnifies their errors several times."}, "structure_of_one_layer": {"molecules_per_nm²": 4.72, "cell_Å": [[0.913, 5.162, 0.0], [-3.65, 2.581, 0.0], [0.0, 0.0, 54.0]], "atoms_Å": ["W -2.74 3.87 1.00 held", "W -1.83 5.16 3.24 held", "W -1.83 1.29 5.50", "W -0.97 2.61 7.65", "W 0.00 3.87 1.00 held", "W 0.00 0.00 3.24 held", "W -2.75 3.86 5.48", "W -1.81 5.15 7.62", "W -1.83 1.29 1.00 held", "W -0.91 2.58 3.24 held", "W 0.01 3.88 5.47", "W -3.69 2.55 7.82", "O -3.02 1.15 9.38", "C -1.91 1.96 9.66", "O -0.68 1.37 9.40", "C -2.04 2.59 11.03", "C -0.90 3.48 11.52", "C -1.17 3.91 12.96", "C -0.06 4.75 13.60", "C -0.36 5.14 15.04", "C 0.73 5.98 15.70", "C 0.43 6.33 17.16", "C 1.52 7.18 17.82", "C 1.22 7.52 19.28", "C 2.31 8.36 19.94", "C 2.02 8.70 21.40", "C 3.11 9.54 22.06", "C 2.82 9.88 23.52", "C 3.91 10.72 24.18", "C 3.61 11.05 25.65", "C 4.70 11.89 26.32", "C 4.41 12.22 27.78", "C 5.50 13.06 28.43", "H -2.16 1.73 11.73", "H -2.99 3.14 11.05", "H -0.80 4.36 10.86", "H 0.06 2.94 11.45", "H -1.33 3.01 13.58", "H -2.12 4.48 13.00", "H 0.90 4.20 13.56", "H 0.11 5.67 13.00", "H -0.52 4.21 15.64", "H -1.32 5.69 15.09", "H 0.88 6.91 15.12", "H 1.69 5.44 15.65", "H -0.54 6.87 17.21", "H 0.28 5.40 17.74", "H 2.48 6.64 17.76", "H 1.66 8.11 17.24", "H 0.25 8.06 19.34", "H 1.08 6.58 19.85", "H 2.45 9.30 19.37", "H 3.28 7.83 19.87", "H 1.05 9.23 21.47", "H 1.89 7.76 21.97", "H 3.24 10.48 21.49", "H 4.08 9.01 21.99", "H 1.85 10.41 23.59", "H 2.68 8.94 24.09", "H 4.04 11.66 23.61", "H 4.88 10.19 24.12", "H 2.64 11.58 25.71", "H 3.47 10.11 26.21", "H 5.67 11.36 26.24", "H 4.84 12.83 25.75", "H 3.44 12.75 27.84", "H 4.27 11.28 28.35", "H 5.26 13.30 29.48", "H 5.65 14.01 27.89", "H 6.47 12.53 28.43"]}, "run_times": ["rev-vdW-DF2 relaxation of a molecule in VASP, with the learned potential PET-MAD-S choosing the steps, 2 runs (59 atoms): 527 to 528 s each on 32 vCPUs (AMD EPYC).", "single points of a molecule in VASP, in rev-vdW-DF2, optB88-vdW, BEEF-vdW (59 atoms): 360 s on 32 vCPUs (Intel Xeon).", "single points of a molecule in VASP, in r²SCAN+rVV10 (59 atoms): 431 s on 32 vCPUs (AMD EPYC).", "rev-vdW-DF2 relaxation of a molecule in VASP, with the learned potential PET-MAD-S choosing the steps (2 atoms): 160 s on 8 vCPUs (AMD EPYC).", "single points of a molecule in VASP, in rev-vdW-DF2, optB88-vdW, BEEF-vdW (2 atoms): 206 s on 8 vCPUs (AMD EPYC).", "single points of a molecule in VASP, in r²SCAN+rVV10 (2 atoms): 183 s on 8 vCPUs (AMD EPYC).", "search over packings with the learned potential PET-MAD-S and D3, 12 runs (22 to 74 atoms): 102 to 654 s each on 16 vCPUs (AMD EPYC, Intel Xeon).", "rev-vdW-DF2 relaxation in VASP, with the learned potential PET-MAD-S choosing the steps, 10 runs (70 to 144 atoms): 1,809 to 21,280 s each on 32 vCPUs (AMD EPYC, Intel Xeon).", "rev-vdW-DF2 relaxation in VASP, with the learned potential PET-MAD-S choosing the steps, 8 runs (12 to 28 atoms): 888 to 4,964 s each on 16 vCPUs (AMD EPYC, Intel Xeon).", "single points in VASP, in rev-vdW-DF2, optB88-vdW, BEEF-vdW, 5 runs (70 to 144 atoms): 1,569 to 8,775 s each on 32 vCPUs (AMD EPYC).", "single points in VASP, in r²SCAN+rVV10, 6 runs (12 to 144 atoms): 4,058 to 14,113 s each on 32 vCPUs (AMD EPYC, Intel Xeon).", "single points in VASP, in rev-vdW-DF2, with spin, 3 runs (70 to 144 atoms): 639 to 2,315 s each on 32 vCPUs (AMD EPYC, Intel Xeon).", "single points in VASP, in rev-vdW-DF2, optB88-vdW, BEEF-vdW, 5 runs (12 to 28 atoms): 2,361 to 8,638 s each on 16 vCPUs (AMD EPYC, Intel Xeon).", "search over packings with the learned potential PET-MAD-S and D3, 6 runs (48 to 144 atoms): 257 to 1,164 s each on 32 vCPUs (AMD EPYC, Intel Xeon)."]}